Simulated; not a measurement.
{"material": "P-3m1 Co₂AlSi₂(01-11) on Immm Na₂PtO₂(001)", "family": "metals on semiconductors and insulators", "design": {"substrate": "Na2PtO2", "film": "Co2AlSi2", "fit": 1}, "method": "One abrupt interface between two stoichiometric slabs in vacuum, at 0 K, with the film strained to the substrate. Indices are on the axes of each space group's standard setting. Each crystal was relaxed beforehand in r²SCAN+rVV10 in VASP. The learned potential PET-MAD ranked its faces and endings, and with D3 chose the arrangement, and but for magnetic metals and some other magnets set the film's thinning and inner displacements and each slab's far face, which DFT holds as they are. r²SCAN+rVV10 in our DFT code (PAW, 480 eV, dipole correction) relaxed up to 6 Å on each side of the interface, and the same atoms of each slab alone, for up to three pairs of endings. The values are those of the pair with the highest work of separation less the cost of its two cuts, which is the potential's less what the bare slabs gain in DFT. Band edges are those of the unstrained bulk crystals in HSE06, plus any spin–orbit shift from r²SCAN in VASP, lined up by the atoms' potentials in each slab's middle, and followed to the interface along any field there.", "check_against_measurements": {"summary": "The barriers were compared with published measurements on 249 pairs, whatever face was measured and with a pair's two barriers related by its measured gap, and were 0.45 eV off for electrons and 0.53 for holes (root mean square), with the largest misses on wide gaps. Their differences between two substrates under one metal beat predicting none, though for electrons only narrowly without the gaps of over 5 eV, but those between two metals on one substrate didn't: they were 0.44 eV off against 0.38, though 70% of those measured at 0.2 eV or more had the right sign. The works were compared with those of 62 pairs, mostly from liquid drops on ceramics or glass and then raised by 28% (the median by which the solid metals' calculated surface energies exceed their liquids' measured surface tensions), and were 0.76 J/m² too high on average, most of all on nitrides, SiC and diamond, and their differences were worse than predicting none (1.04 against 0.54 J/m²). The dipole is unchecked. Where two metals' barriers were calculated to differ by 0.65 eV or more, the measured difference was typically a third of that, so a ranking of metals is the calculation's, and may not hold in real contacts. The 25 electron barriers that were calculated at 0.6 eV or less, with 1.5 eV or more for holes, were 0.5 eV too low on average. About a fifth of the library was added after this comparison: most of its magnets, ordered alloys and semimetals, every crystal of over 24 atoms, and those with Pr, Nd or a noble gas. Eleven electron barriers with those metals, seven of them Cr's, were then 0.77 eV off, or 0.43 without Cr on BN, which was 2.2 eV too low. Three more were stopped unfinished.", "properties": {"electron barrier": {"bar": "missed, with an error in a change of substrate of 0.63 eV, against a bar of 0.40 and 1.31 for predicting no change", "least_change_taken_as_resolved": "0.65 eV"}, "hole barrier": {"bar": "missed, with an error in a change of substrate of 0.80 eV, against a bar of 0.40 and 1.71 for predicting no change", "least_change_taken_as_resolved": "0.8 eV"}}, "failed": {"a barrier's change between two metals on one substrate": "an error of 0.44 eV, against a bar of 0.40 and 0.38 for predicting no change", "work of separation": "an error in a change of 1.04 J/m², against a bar of 0.45 and 0.54 for predicting no change"}}, "known_limit": "Against measurements of liquid metals on crystals with a gap, this method's works of separation did worse than predicting no change. They are those of ideal, clean faces, and can be many times the measured ones, above all on diamond, SiC and nitrides. Our DFT code often warns that a k-mesh, which is shifted off Γ, lacks the crystal's symmetry. For 107 bulk crystals with that warning, the HSE06 gaps were within 0.1 eV of VASP's. Its effect on the slabs is untested.", "warnings": ["Nothing tests how far the two crystals would react in time, or whether this interface could be grown. Other faces, endings or oxygen contents can give very different values."], "substrate": {"formula": "Na2PtO2", "space_group": "Immm", "lattice_lengths_A": [3.136, 4.539, 9.351], "face": "(001)", "cells_in_the_ending": 1, "outer_planes_before_relaxing": "Na, O at 0.3 Å, Pt at 1.6 Å, O at 3.0 Å", "on_the_relaxed_bare_face": "each element's outermost atom lies at a depth of 0.0 Å for Na, 0.2 Å for O and 1.5 Å for Pt", "hse06_gap_eV": 3.19, "r2scan_rvv10_gap_without_spin_orbit_coupling_eV": 1.97, "spin_orbit_coupling_included": true, "bare_ionisation_energy_eV": 3.63, "bare_electron_affinity_eV": 0.44}, "film": {"formula": "Co2AlSi2", "space_group": "P-3m1", "lattice_lengths_A": [3.884, 3.884, 4.58], "face": "(01-11)", "cells_in_the_ending": 1, "outer_planes_before_relaxing": "Si, Co at 0.4 Å, Al at 0.9 Å, Co at 1.3 Å", "on_the_relaxed_bare_face": "each element's outermost atom lies at a depth of 0.0 Å for Si, 0.2 Å for Co and 0.3 Å for Al", "note": "The lattice lengths are the unstrained crystal's, and the bare levels the strained film's.", "bare_work_function_eV": 4.63}, "fit": "4 cells of Co₂AlSi₂(01-11) on 6 of Na₂PtO₂(001), with [2-1-10] along [210], in 85.4 Å² and 220 atoms; the film is strained by +0.1% and −3.3% in the plane and +1.7% along its normal", "values": {"electron_barrier_eV": 1.06, "hole_barrier_eV": 2.13, "work_of_separation_J_per_m2": 0.83, "shortest_distance_across_A": 1.85, "interface_dipole_eV": 3.13}, "standard_errors": {}, "definitions": {"electron_barrier_eV": "The substrate's conduction edge less the Fermi level.", "hole_barrier_eV": "The Fermi level less the substrate's valence edge.", "work_of_separation_J_per_m2": "The energy to part the interface into two relaxed slabs, with the film still strained.", "shortest_distance_across_A": "The shortest distance between an atom of the substrate and one of the film.", "interface_dipole_eV": "How far joining raises the film's levels against the substrate's, from where a common vacuum level puts them."}, "search": ["the learned potential PET-MAD, with D3's dispersion, relaxed 32 placings, and has a work of separation of 1.08 J/m² for this one", "Na₂PtO₂ ends, before relaxing and in one cell of its face, in Na, O at 0.3 Å, Pt at 1.6 Å, O at 3.0 Å", "Co₂AlSi₂ ends, before relaxing and in one cell of its face, in Si, Co at 0.4 Å, Al at 0.9 Å, Co at 1.3 Å"], "other_endings": [], "bonding": "shortest distance across 1.85 Å (Si–O, the film's atom first); contacts within 1.17 times their covalent radii and 0.7 Å of both atoms' shortest: Si–O 1.2 per nm² at 1.85 Å, Al–O 2.3 per nm² at 1.96–1.99 Å, Co–Na 7.0 per nm² at 2.67–3.18 Å, Si–Na 5.9 per nm² at 2.68–3.20 Å, Al–Na 2.3 per nm² at 2.86–2.89 Å", "structure": {"cell_A": [[6.272, 4.539, 0.0], [-6.272, 9.078, 0.0], [0.0, 0.0, 44.8]], "symbols": "Na O Pt O Na Na O Pt O Na Na O Pt O Na Na O Pt O Na Na O Pt O Na Na O Pt O Na Na O Pt O Na Na O Pt O Na Na O Pt O Na Na O Pt O Na Na O Pt O Na Na O Pt O Na Na O Pt O Na Na O Pt O Na Na O Pt O Na Na O Pt O Na Na O Pt O Na Na O Pt O Na Na O Pt O Na Na O Pt O Na Na O Pt O Na Na O Pt O Na Na O Pt O Na Na O Pt O Na Si Co Al Co Si Si Co Al Co Si Si Co Al Co Si Si Co Al Co Si Si Co Al Co Si Si Co Al Co Si Si Co Al Co Si Si Co Al Co Si Si Co Al Co Si Si Co Al Co Si Si Co Al Co Si Si Co Al Co Si Si Co Al Co Si Si Co Al Co Si Si Co Al Co Si Si Co Al Co Si Si Co Al Co Si Si Co Al Co Si Si Co Al Co Si Si Co Al Co Si", "substrate_atoms": 120, "positions_from_the_learned_potential_A": [[-0.0, 9.09, 6.7], [-3.13, 6.82, 6.87], [-1.56, 6.81, 8.17], [-3.13, 6.81, 9.5], [3.13, 9.08, 9.89], [-1.56, 6.81, 11.24], [-1.57, 9.08, 11.59], [-3.14, 9.08, 12.91], [-1.57, 9.08, 14.24], [-1.57, 6.81, 14.56], [-0.0, 9.08, 15.94], [-3.14, 6.81, 16.27], [-1.57, 6.81, 17.59], [0.0, 6.81, 18.92], [-3.13, 4.54, 19.26], [-1.57, 6.86, 20.57], [-1.47, 9.13, 21.03], [3.12, 9.1, 22.38], [-1.7, 4.64, 23.84], [-1.58, 6.95, 23.58], [-0.0, 0.01, 6.7], [3.14, 2.28, 6.87], [-1.56, 11.35, 8.17], [-3.13, 11.35, 9.5], [-3.14, 9.08, 9.89], [-1.56, 11.35, 11.24], [4.7, 4.54, 11.59], [3.14, 4.54, 12.91], [4.7, 4.54, 14.24], [-1.57, 11.35, 14.56], [-0.0, 13.62, 15.94], [-3.14, 11.35, 16.27], [-1.57, 11.35, 17.59], [0.0, 11.35, 18.91], [-3.06, 9.08, 19.22], [-1.55, 11.37, 20.58], [4.56, 4.58, 20.96], [-3.09, 9.1, 22.33], [-1.41, 9.24, 23.76], [-1.75, 11.46, 23.69], [3.14, 4.55, 6.7], [0.0, 2.28, 6.87], [1.57, 2.27, 8.17], [0.01, 2.27, 9.5], [6.27, 4.54, 9.89], [1.57, 2.27, 11.24], [1.57, 4.54, 11.59], [-0.0, 4.54, 12.91], [1.57, 4.54, 14.24], [1.57, 2.27, 14.56], [3.14, 4.54, 15.94], [0.0, 2.27, 16.27], [1.57, 2.27, 17.59], [3.14, 2.28, 18.91], [-0.0, 0.0, 19.21], [1.58, 2.23, 20.52], [1.42, 4.47, 21.1], [-0.0, 13.6, 22.18], [-4.74, 9.0, 23.49], [1.53, 2.12, 23.38], [-3.14, 4.55, 6.7], [0.0, 6.82, 6.87], [1.57, 6.81, 8.17], [0.01, 6.81, 9.5], [-0.0, 4.54, 9.89], [1.57, 6.81, 11.24], [1.57, 9.08, 11.59], [-0.0, 9.08, 12.91], [1.57, 9.08, 14.24], [1.57, 6.81, 14.56], [3.14, 9.08, 15.94], [-0.0, 6.81, 16.27], [1.57, 6.81, 17.59], [3.13, 6.82, 18.92], [-0.04, 4.54, 19.26], [1.55, 6.77, 20.6], [1.61, 9.03, 21.01], [-0.08, 4.53, 22.44], [1.45, 4.36, 23.8], [1.81, 6.7, 23.71], [-3.14, 9.09, 6.7], [0.0, 11.36, 6.87], [-4.7, 6.81, 8.17], [0.01, 11.35, 9.5], [-0.0, 9.08, 9.89], [-4.7, 6.81, 11.24], [-4.7, 9.08, 11.59], [0.0, 13.62, 12.91], [-4.7, 9.08, 14.24], [-4.7, 6.81, 14.56], [-3.14, 9.08, 15.94], [0.0, 11.35, 16.27], [1.57, 11.35, 17.59], [-3.13, 6.81, 18.91], [0.04, 9.08, 19.25], [1.58, 11.33, 20.61], [-4.58, 9.05, 20.96], [0.08, 9.11, 22.37], [1.62, 9.07, 23.74], [1.35, 11.38, 23.86], [-0.0, 4.55, 6.7], [3.14, 6.82, 6.87], [-1.56, 2.27, 8.17], [3.14, 6.81, 9.5], [3.13, 4.54, 9.89], [-1.56, 2.27, 11.24], [-1.57, 4.54, 11.59], [3.14, 9.08, 12.91], [-1.57, 4.54, 14.24], [-1.57, 2.27, 14.56], [-0.0, 4.54, 15.94], [3.14, 6.81, 16.27], [4.7, 6.81, 17.59], [-0.01, 2.28, 18.91], [3.09, 4.55, 19.21], [-1.58, 2.3, 20.61], [-1.58, 4.61, 21.05], [3.08, 4.5, 22.35], [4.75, 4.61, 23.49], [-1.4, 2.3, 23.86], [0.13, 8.26, 38.1], [-0.76, 6.16, 37.84], [1.59, 6.17, 37.7], [0.65, 4.14, 36.94], [-1.75, 7.62, 36.53], [-0.44, 5.65, 35.6], [1.88, 5.73, 35.19], [1.02, 3.59, 34.69], [-1.4, 7.11, 34.2], [0.92, 7.18, 33.82], [2.23, 5.22, 32.86], [-0.16, 8.69, 32.45], [-1.01, 6.54, 31.96], [1.27, 6.67, 31.47], [0.45, 4.45, 31.06], [0.2, 8.18, 30.11], [-0.63, 5.96, 29.74], [1.64, 6.11, 29.23], [0.83, 3.94, 28.7], [-1.62, 7.43, 28.43], [-0.3, 5.44, 27.43], [2.02, 5.61, 27.01], [4.27, 5.74, 26.48], [-1.32, 6.98, 26.26], [0.8, 7.23, 26.16], [1.7, 2.58, 38.1], [-5.47, 9.57, 37.84], [-3.12, 9.58, 37.7], [-4.06, 7.54, 36.94], [-0.18, 1.95, 36.53], [-5.14, 9.06, 35.6], [-2.83, 9.13, 35.19], [-3.69, 7.0, 34.69], [0.17, 1.44, 34.2], [-3.78, 10.58, 33.82], [-2.48, 8.63, 32.86], [1.41, 3.01, 32.45], [0.55, 0.87, 31.96], [-3.44, 10.07, 31.47], [-4.26, 7.86, 31.06], [1.76, 2.5, 30.1], [-5.34, 9.36, 29.72], [-3.05, 9.5, 29.24], [-3.94, 7.35, 28.73], [-0.04, 1.8, 28.39], [-4.97, 8.89, 27.4], [-2.68, 8.94, 27.02], [-0.82, 9.26, 25.53], [0.33, 1.4, 26.19], [-3.74, 10.58, 26.0], [-3.01, 5.99, 38.1], [2.37, 8.43, 37.84], [-1.55, 3.9, 37.7], [3.78, 6.41, 36.94], [1.38, 9.89, 36.53], [2.7, 7.92, 35.6], [-1.26, 3.46, 35.19], [4.15, 5.86, 34.69], [1.74, 9.38, 34.2], [-2.22, 4.91, 33.82], [-0.91, 2.95, 32.86], [-3.29, 6.42, 32.45], [2.12, 8.81, 31.96], [-1.87, 4.4, 31.47], [3.58, 6.72, 31.06], [-2.97, 5.9, 30.1], [2.51, 8.27, 29.69], [-1.48, 3.85, 29.19], [3.92, 6.28, 28.77], [1.51, 9.68, 28.23], [2.93, 7.82, 27.3], [-1.04, 3.34, 26.87], [1.08, 3.91, 25.58], [1.82, 9.17, 25.8], [-2.05, 4.86, 25.57], [4.83, 4.85, 38.1], [-2.33, 11.84, 37.84], [0.02, 11.85, 37.7], [-0.92, 9.81, 36.94], [2.95, 4.22, 36.53], [-2.0, 11.33, 35.6], [0.31, 11.4, 35.19], [-0.55, 9.27, 34.69], [3.31, 3.71, 34.2], [-0.65, 12.85, 33.82], [0.66, 10.9, 32.86], [4.55, 5.28, 32.45], [3.69, 3.14, 31.96], [-0.3, 12.34, 31.47], [-1.12, 10.13, 31.06], [4.9, 4.78, 30.1], [-2.19, 11.65, 29.73], [0.07, 11.75, 29.18], [-0.76, 9.6, 28.72], [3.12, 4.07, 28.39], [-1.84, 11.12, 27.42], [0.37, 11.15, 26.84], [-3.59, 6.77, 26.45], [3.4, 3.57, 26.23], [-0.59, 12.91, 25.91]], "relaxed_positions_A": [[-0.0, 9.09, 6.7], [-3.13, 6.82, 6.87], [-1.56, 6.81, 8.17], [-3.13, 6.81, 9.5], [3.13, 9.08, 9.89], [-1.56, 6.81, 11.24], [-1.57, 9.08, 11.59], [-3.14, 9.08, 12.91], [-1.57, 9.08, 14.24], [-1.57, 6.81, 14.56], [0.0, 9.08, 15.94], [-3.14, 6.81, 16.27], [-1.57, 6.81, 17.59], [0.0, 6.81, 18.91], [-3.13, 4.54, 19.28], [-1.57, 6.87, 20.6], [-1.49, 9.15, 20.97], [3.1, 9.11, 22.37], [-1.71, 4.65, 23.82], [-1.61, 6.98, 23.64], [-0.0, 0.01, 6.7], [3.14, 2.28, 6.87], [-1.56, 11.35, 8.17], [-3.13, 11.35, 9.5], [-3.14, 9.08, 9.89], [-1.56, 11.35, 11.24], [4.7, 4.54, 11.59], [3.14, 4.54, 12.91], [4.7, 4.54, 14.24], [-1.57, 11.35, 14.56], [0.0, 13.62, 15.94], [-3.14, 11.35, 16.27], [-1.57, 11.35, 17.59], [0.0, 11.35, 18.9], [-3.06, 9.08, 19.21], [-1.56, 11.39, 20.62], [4.54, 4.6, 20.89], [-3.11, 9.1, 22.26], [-1.43, 9.29, 23.7], [-1.81, 11.51, 23.81], [3.14, 4.55, 6.7], [0.0, 2.28, 6.87], [1.57, 2.27, 8.17], [0.01, 2.27, 9.5], [6.27, 4.54, 9.89], [1.57, 2.27, 11.24], [1.57, 4.54, 11.59], [0.0, 4.54, 12.91], [1.57, 4.54, 14.24], [1.57, 2.27, 14.56], [3.14, 4.54, 15.94], [0.0, 2.27, 16.27], [1.57, 2.27, 17.59], [3.14, 2.28, 18.9], [-0.02, 0.0, 19.22], [1.57, 2.22, 20.56], [1.41, 4.45, 21.06], [-0.02, 13.61, 22.11], [-4.75, 8.94, 23.39], [1.49, 2.06, 23.5], [-3.14, 4.55, 6.7], [0.0, 6.82, 6.87], [1.57, 6.81, 8.17], [0.01, 6.81, 9.5], [-0.0, 4.54, 9.89], [1.57, 6.81, 11.24], [1.57, 9.08, 11.59], [0.0, 9.08, 12.91], [1.57, 9.08, 14.24], [1.57, 6.81, 14.56], [3.14, 9.08, 15.94], [0.0, 6.81, 16.27], [1.57, 6.81, 17.59], [3.13, 6.82, 18.91], [-0.06, 4.54, 19.28], [1.55, 6.76, 20.64], [1.61, 9.02, 20.98], [-0.08, 4.52, 22.43], [1.46, 4.32, 23.76], [1.77, 6.68, 23.78], [-3.14, 9.09, 6.7], [0.0, 11.36, 6.87], [-4.7, 6.81, 8.17], [0.01, 11.35, 9.5], [-0.0, 9.08, 9.89], [-4.7, 6.81, 11.24], [-4.7, 9.08, 11.59], [0.0, 13.62, 12.91], [-4.7, 9.08, 14.24], [-4.7, 6.81, 14.56], [-3.14, 9.08, 15.94], [0.0, 11.35, 16.27], [1.57, 11.35, 17.59], [-3.13, 6.8, 18.9], [0.04, 9.08, 19.26], [1.57, 11.32, 20.65], [-4.59, 9.03, 20.87], [0.05, 9.13, 22.32], [1.58, 9.05, 23.67], [1.31, 11.36, 23.96], [-0.0, 4.55, 6.7], [3.14, 6.82, 6.87], [-1.56, 2.27, 8.17], [3.14, 6.81, 9.5], [3.13, 4.54, 9.89], [-1.56, 2.27, 11.24], [-1.57, 4.54, 11.59], [3.14, 9.08, 12.91], [-1.57, 4.54, 14.24], [-1.57, 2.27, 14.56], [0.0, 4.54, 15.94], [3.14, 6.81, 16.27], [4.7, 6.81, 17.59], [-0.01, 2.28, 18.9], [3.05, 4.54, 19.22], [-1.58, 2.32, 20.65], [-1.59, 4.63, 21.04], [3.08, 4.5, 22.3], [4.74, 4.64, 23.41], [-1.44, 2.32, 23.92], [0.16, 8.24, 38.16], [-0.73, 6.14, 37.89], [1.62, 6.16, 37.76], [0.68, 4.12, 37.0], [-1.72, 7.6, 36.58], [-0.4, 5.63, 35.66], [1.91, 5.71, 35.25], [1.05, 3.58, 34.75], [-1.37, 7.09, 34.26], [0.95, 7.16, 33.88], [2.26, 5.21, 32.91], [-0.13, 8.67, 32.51], [-0.98, 6.52, 32.02], [1.3, 6.65, 31.52], [0.48, 4.43, 31.12], [0.24, 8.17, 30.15], [-0.6, 5.93, 29.8], [1.66, 6.1, 29.27], [0.86, 3.9, 28.69], [-1.61, 7.4, 28.48], [-0.29, 5.44, 27.46], [2.03, 5.59, 27.04], [4.27, 5.75, 26.49], [-1.31, 7.01, 26.29], [0.83, 7.22, 26.22], [1.73, 2.56, 38.16], [-5.44, 9.55, 37.89], [-3.08, 9.56, 37.76], [-4.03, 7.53, 37.0], [-0.15, 1.93, 36.58], [-5.11, 9.04, 35.66], [-2.79, 9.11, 35.25], [-3.66, 6.98, 34.75], [0.2, 1.42, 34.26], [-3.75, 10.56, 33.88], [-2.44, 8.61, 32.91], [1.44, 2.99, 32.51], [0.59, 0.85, 32.02], [-3.41, 10.05, 31.52], [-4.23, 7.84, 31.12], [1.79, 2.48, 30.15], [-5.3, 9.34, 29.77], [-3.01, 9.48, 29.28], [-3.91, 7.34, 28.77], [-0.03, 1.77, 28.47], [-4.94, 8.88, 27.45], [-2.65, 8.94, 27.03], [-0.77, 9.27, 25.58], [0.33, 1.41, 26.26], [-3.75, 10.61, 26.11], [-2.98, 5.97, 38.16], [2.4, 8.41, 37.89], [-1.52, 3.89, 37.76], [3.81, 6.39, 37.0], [1.42, 9.87, 36.58], [2.73, 7.9, 35.66], [-1.23, 3.44, 35.25], [4.18, 5.84, 34.75], [1.77, 9.36, 34.26], [-2.18, 4.89, 33.88], [-0.88, 2.94, 32.91], [-3.26, 6.4, 32.51], [2.15, 8.79, 32.02], [-1.84, 4.38, 31.52], [3.61, 6.7, 31.12], [-2.94, 5.88, 30.15], [2.54, 8.25, 29.74], [-1.44, 3.83, 29.24], [3.95, 6.26, 28.79], [1.56, 9.68, 28.29], [2.96, 7.81, 27.37], [-1.01, 3.32, 26.9], [1.1, 3.89, 25.64], [1.87, 9.17, 25.92], [-2.03, 4.86, 25.63], [4.86, 4.83, 38.16], [-2.3, 11.82, 37.89], [0.05, 11.83, 37.76], [-0.89, 9.79, 37.0], [2.98, 4.2, 36.58], [-1.97, 11.31, 35.66], [0.34, 11.38, 35.25], [-0.52, 9.25, 34.75], [3.34, 3.69, 34.26], [-0.62, 12.83, 33.88], [0.69, 10.88, 32.91], [4.58, 5.26, 32.51], [3.72, 3.12, 32.02], [-0.27, 12.32, 31.52], [-1.09, 10.11, 31.12], [4.94, 4.77, 30.15], [-2.15, 11.63, 29.78], [0.11, 11.72, 29.24], [-0.73, 9.56, 28.71], [3.16, 4.07, 28.46], [-1.82, 11.11, 27.47], [0.41, 11.14, 26.89], [-3.56, 6.79, 26.49], [3.41, 3.59, 26.28], [-0.58, 12.89, 26.03]], "largest_force_eV_per_A": 0.066}, "run_times": ["structure search with the learned potential PET-MAD and D3 (220 atoms): 422 s on 16 vCPUs (AMD EPYC).", "r²SCAN+rVV10 potentials and edges of a bulk crystal in our DFT code (5 atoms): 5 s on 16 vCPUs (AMD EPYC).", "HSE06 band edges of a bulk crystal in our DFT code (5 atoms): 7 s on 16 vCPUs (AMD EPYC).", "r²SCAN+rVV10 relaxation of a slab in our DFT code, 3 runs (100 to 220 atoms): 65 to 657 s each on 16 vCPUs (AMD EPYC).", "r²SCAN+rVV10 single point of a slab in our DFT code (220 atoms): 416 s on 60 vCPUs (Intel Xeon).", "r²SCAN+rVV10 single point of a slab in our DFT code, 2 runs (100 to 120 atoms): 97 to 187 s each on 16 vCPUs (AMD EPYC, Intel Xeon)."]}